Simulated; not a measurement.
{"material": "I-42m Cu₂CdSnS₄(001) on I-42d MgGeP₂(001)", "family": "junctions of semiconductors and insulators", "design": {"substrate": "MgGeP2", "film": "Cu2CdSnS4", "fit": 1}, "method": "One abrupt interface between two stoichiometric slabs in vacuum, at 0 K, with the film strained to the substrate. Indices are on the axes of each space group's standard setting. Each crystal was relaxed beforehand in r²SCAN+rVV10 in VASP. The learned potential PET-MAD ranked its faces and endings, and with D3 chose the arrangement, and but for magnetic metals and some other magnets set the film's thinning and inner displacements and each slab's far face, which DFT holds as they are. r²SCAN+rVV10 in our DFT code (PAW, 480 eV, dipole correction) relaxed up to 6 Å on each side of the interface, and the same atoms of each slab alone, for up to three pairs of endings. The values are those of the pair with the highest work of separation less the cost of its two cuts, which is the potential's less what the bare slabs gain in DFT. Band edges are those of the unstrained bulk crystals in HSE06, plus any spin–orbit shift from r²SCAN in VASP, lined up by the atoms' potentials in each slab's middle, and followed to the interface along any field there.", "check_against_measurements": {"summary": "The valence offsets were compared with published measurements on 103 pairs, whatever face was measured, and the conduction offsets on 40, many of them derived from measured gaps. They were 0.91 and 0.93 eV off (root mean square). Half of the valence offsets were within 0.38 eV, but 19 missed by over 1 eV, and the worst by 3.9 eV. Sorted afterwards, those with a face that is said to be made neutral by a partly filled plane, or with a warning of a field, did no better than predicting no change, and those with a gap of over 6 eV were about 1.2 eV off. The work and the dipole are unchecked. About a fifth of the library was added after this comparison: most of its magnets, ordered alloys and semimetals, every crystal of over 24 atoms, and those with Pr, Nd or a noble gas.", "properties": {"valence offset": {"bar": "missed, with a mean error in a change of 0.92 eV, against a bar of 0.35 and 1.76 for predicting no change", "least_change_taken_as_resolved": "0.95 eV"}, "conduction offset": {"bar": "missed, with a mean error in a change of 0.70 eV, against a bar of 0.35 and 1.42 for predicting no change", "least_change_taken_as_resolved": "0.95 eV"}}}, "warnings": ["Nothing tests how far the two crystals would react in time, or whether this interface could be grown. Other faces, endings or oxygen contents can give very different values."], "caution": "Some of these results are doubtful; see the notes after them.", "substrate": {"formula": "MgGeP2", "space_group": "I-42d", "lattice_lengths_A": [5.746, 5.746, 10.588], "face": "(001)", "cells_in_the_ending": 1, "outer_planes_before_relaxing": "P, MgGe at 1.3 Å, P₂ at 2.6 Å (the cut goes through a plane of P₂, and leaves it partly filled, with P)", "on_the_relaxed_bare_face": "each element's outermost atom lies at a depth of 0.0 Å for P, 0.9 Å for Ge and 1.0 Å for Mg", "hse06_gap_eV": 2.09, "r2scan_rvv10_gap_without_spin_orbit_coupling_eV": 1.67, "spin_orbit_coupling_included": true, "bare_ionisation_energy_eV": 5.58, "bare_electron_affinity_eV": 3.5}, "film": {"formula": "Cu2CdSnS4", "space_group": "I-42m", "lattice_lengths_A": [5.559, 5.559, 10.857], "face": "(001)", "cells_in_the_ending": 1, "outer_planes_before_relaxing": "Cu, S₂ at 1.2 Å, CdSn at 2.7 Å (the cut goes through a plane of Cu₂, and leaves it partly filled, with Cu)", "on_the_relaxed_bare_face": "each element's outermost atom lies at a depth of 0.0 Å for Cu, 0.1 Å for S, 1.5 Å for Cd and 1.5 Å for Sn", "note": "The lattice lengths are the unstrained crystal's, and the bare levels the strained film's.", "hse06_gap_eV": 1.07, "r2scan_rvv10_gap_without_spin_orbit_coupling_eV": 0.29, "spin_orbit_coupling_included": true, "bare_ionisation_energy_eV": 5.63, "bare_electron_affinity_eV": 4.56}, "fit": "1 cell of Cu₂CdSnS₄(001) on 1 of MgGeP₂(001), with [100] along [100], in 33.0 Å² and 68 atoms; the film is strained by +3.4% and +3.4% in the plane and −5.1% along its normal", "values": {"valence_offset_eV": -0.01, "conduction_offset_eV": -1.03, "work_of_separation_J_per_m2": 0.9, "shortest_distance_across_A": 2.26, "interface_dipole_eV": 0.03, "alignment": "between types I and II, as the two valence edges are nearly level"}, "standard_errors": {}, "definitions": {"valence_offset_eV": "The film's valence edge less the substrate's.", "conduction_offset_eV": "The film's conduction edge less the substrate's.", "work_of_separation_J_per_m2": "The energy to part the interface into two relaxed slabs, with the film still strained.", "shortest_distance_across_A": "The shortest distance between an atom of the substrate and one of the film.", "interface_dipole_eV": "How far joining raises the film's levels against the substrate's, from where a common vacuum level puts them."}, "search": ["the learned potential PET-MAD, with D3's dispersion, relaxed 32 placings, and has a work of separation of 0.89 J/m² for this one", "MgGeP₂ ends, before relaxing and in one cell of its face, in P, MgGe at 1.3 Å, P₂ at 2.6 Å (the cut goes through a plane of P₂, and leaves it partly filled, with P)", "Cu₂CdSnS₄ ends, before relaxing and in one cell of its face, in Cu, S₂ at 1.2 Å, CdSn at 2.7 Å (the cut goes through a plane of Cu₂, and leaves it partly filled, with Cu)"], "other_endings": [], "bonding": "shortest distance across 2.26 Å (Cu–P, the film's atom first); contacts within 1.17 times their covalent radii and 0.7 Å of both atoms' shortest: Cu–P 3.0 per nm² at 2.26 Å, S–Mg 3.0 per nm² at 2.65 Å, Cu–Ge 3.0 per nm² at 2.72 Å", "structure": {"cell_A": [[5.746, 0.0, 0.0], [0.0, 5.746, 0.0], [0.0, 0.0, 57.6]], "symbols": "P Mg Ge P P Mg Ge P P Mg Ge P P Mg Ge P P Mg Ge P P Mg Ge P P Mg Ge P Cu S S Cd Sn S S Cu Cu S S Cd Sn S S Cu Cu S S Cd Sn S S Cu Cu S S Cd Sn S S Cu Cu S S Cd Sn S S Cu", "substrate_atoms": 28, "positions_from_the_learned_potential_A": [[1.78, 5.03, 7.04], [2.58, 3.06, 8.33], [0.43, 5.41, 8.68], [1.27, 1.48, 9.82], [4.48, 4.21, 9.72], [2.94, 0.01, 11.06], [5.73, 2.87, 11.18], [4.31, 1.6, 12.48], [1.46, 4.16, 12.43], [0.0, 0.0, 13.78], [2.87, 2.87, 13.78], [4.14, 4.31, 15.1], [1.61, 1.44, 15.1], [0.0, 2.87, 16.43], [2.87, 0.0, 16.43], [1.44, 4.48, 17.75], [4.31, 1.26, 17.75], [2.87, 2.87, 19.07], [0.0, 0.0, 19.07], [1.31, 1.39, 20.42], [4.46, 4.33, 20.38], [2.93, 5.74, 21.86], [5.73, 2.86, 21.64], [4.3, 1.72, 23.07], [1.28, 4.16, 23.14], [0.32, 0.47, 24.45], [3.58, 3.59, 24.29], [1.48, 2.76, 24.82], [5.41, 4.05, 50.56], [3.98, 5.62, 50.51], [1.1, 2.49, 50.51], [2.54, 4.05, 49.06], [5.42, 1.18, 49.04], [4.03, 2.56, 47.56], [1.06, 5.55, 47.56], [2.54, 1.18, 46.46], [5.41, 4.05, 46.48], [1.15, 2.67, 45.34], [3.93, 5.43, 45.34], [5.42, 1.18, 43.89], [2.54, 4.05, 43.89], [1.16, 5.44, 42.43], [3.93, 2.67, 42.43], [5.42, 4.05, 41.31], [2.54, 1.18, 41.31], [4.03, 5.54, 40.19], [1.06, 2.56, 40.19], [2.54, 4.05, 38.74], [5.42, 1.18, 38.74], [4.04, 2.56, 37.28], [1.05, 5.54, 37.28], [2.54, 1.18, 36.16], [5.42, 4.05, 36.16], [1.15, 2.67, 35.04], [3.93, 5.43, 35.04], [5.42, 1.18, 33.58], [2.54, 4.05, 33.59], [1.16, 5.44, 32.13], [3.93, 2.67, 32.13], [5.42, 4.06, 31.03], [2.55, 1.17, 31.01], [4.01, 5.51, 29.89], [1.08, 2.58, 29.91], [2.54, 4.05, 28.37], [5.41, 1.19, 28.5], [4.03, 2.5, 27.02], [0.98, 5.59, 26.94], [0.02, 3.69, 26.27]], "relaxed_positions_A": [[1.78, 5.03, 7.04], [2.58, 3.06, 8.33], [0.43, 5.41, 8.68], [1.27, 1.48, 9.82], [4.48, 4.21, 9.72], [2.94, 0.01, 11.06], [5.73, 2.87, 11.18], [4.31, 1.6, 12.48], [1.46, 4.16, 12.43], [0.0, 0.0, 13.78], [2.87, 2.87, 13.78], [4.14, 4.31, 15.1], [1.61, 1.44, 15.1], [0.0, 2.87, 16.43], [2.87, 0.0, 16.43], [1.44, 4.48, 17.75], [4.31, 1.26, 17.75], [2.87, 2.87, 19.07], [0.0, 0.0, 19.07], [1.32, 1.39, 20.42], [4.46, 4.33, 20.38], [2.95, 5.75, 21.86], [5.74, 2.87, 21.64], [4.31, 1.76, 23.08], [1.29, 4.18, 23.12], [0.32, 0.48, 24.45], [3.64, 3.62, 24.35], [1.49, 2.78, 24.8], [5.39, 4.05, 50.61], [3.96, 5.62, 50.56], [1.08, 2.48, 50.56], [2.52, 4.05, 49.11], [5.39, 1.17, 49.09], [4.01, 2.55, 47.61], [1.03, 5.54, 47.61], [2.52, 1.18, 46.51], [5.39, 4.05, 46.53], [1.13, 2.67, 45.39], [3.91, 5.43, 45.4], [5.4, 1.17, 43.94], [2.52, 4.04, 43.94], [1.14, 5.43, 42.48], [3.9, 2.66, 42.48], [5.39, 4.05, 41.36], [2.52, 1.18, 41.36], [4.01, 5.54, 40.24], [1.03, 2.56, 40.24], [2.52, 4.04, 38.79], [5.4, 1.17, 38.79], [4.01, 2.56, 37.33], [1.03, 5.53, 37.33], [2.52, 1.18, 36.21], [5.39, 4.05, 36.21], [1.13, 2.67, 35.09], [3.91, 5.43, 35.09], [5.4, 1.17, 33.63], [2.52, 4.04, 33.64], [1.14, 5.43, 32.18], [3.9, 2.66, 32.18], [5.4, 4.05, 31.05], [2.53, 1.17, 31.06], [3.99, 5.51, 29.92], [1.06, 2.58, 29.94], [2.5, 4.07, 28.39], [5.4, 1.18, 28.52], [3.95, 2.45, 27.08], [0.89, 5.52, 26.94], [-0.1, 3.61, 26.18]], "largest_force_eV_per_A": 0.055}, "notes_on_the_results": {"known_limit": "Our DFT code often warns that a k-mesh, which is shifted off Γ, lacks the crystal's symmetry. For 107 bulk crystals with that warning, the HSE06 gaps were within 0.1 eV of VASP's. Its effect on the slabs is untested. ", "warnings": ["MgGeP₂'s bare levels, and so the dipole, are those of its partly filled plane, and may be far from a real surface's. So may the line-up, where the crystals hardly bond.", "Cu₂CdSnS₄'s bare levels, and so the dipole, are those of its partly filled plane, and may be far from a real surface's. So may the line-up, where the crystals hardly bond.", "The joined cell has rearranged, moving an atom of P in MgGeP₂ by 1.6 Å, and another search could end elsewhere.", "Alone, the slab of MgGeP₂ has rearranged, moving an atom of P by 1.6 Å, much as in the joined cell. Its bare levels are that slab's, and the work is measured against it."]}, "run_times": ["structure search with the learned potential PET-MAD and D3 (68 atoms): 152 s on 16 vCPUs (AMD EPYC).", "r²SCAN+rVV10 potentials and edges of a bulk crystal in our DFT code, 2 runs (8 atoms): 5 s each on 16 vCPUs (AMD EPYC).", "HSE06 band edges of a bulk crystal in our DFT code, 2 runs (8 atoms): 10 s each on 16 vCPUs (AMD EPYC).", "r²SCAN+rVV10 relaxation of a slab in our DFT code, 3 runs (28 to 68 atoms): 60 to 415 s each on 16 vCPUs (Intel Xeon).", "r²SCAN+rVV10 single point of a slab in our DFT code, 3 runs (28 to 68 atoms): 18 to 158 s each on 16 vCPUs (Intel Xeon)."]}